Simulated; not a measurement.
{"series": "Whole layers of Ni", "what_changes": "the substrate", "about": "These values are gathered from the members' own records, and the series may have further members that aren't given here. A pair of members is compared in the methods that have both. The methods disagree on it if two put it in opposite orders, each by more than any stated margin, and it's otherwise too close to tell if one is within that margin. Signs are counted likewise. A percentage is null where the mean size is within the margin. Agreement between methods doesn't show that they're right.", "quantities": [{"quantity": "layer 1's energy per atom over the bulk metal, in eV", "methods_and_checks": ["Slab DFT in our DFT code, on pseudomorphic layers in the face's smallest cell, whose stacking r²SCAN+rVV10 chose and each method relaxed (VASP's values are single points). A negative first layer wets. This method missed our own mark against measurements. In r²SCAN+rVV10 the first layer's sign gave the observed growth in 29 of 35 pairs, and wrongly said 'wets' in 1 and 'does not wet' in 5, while guessing that metals alone are wetted gets 29. Most of the latter misses are cobalt's. Real growth needn't be in equilibrium, and no nitride or carbide was among those pairs. On twelve of their own faces, metals' layers, which should be zero, were within 0.04 eV of it (about 1% of their cohesive energies). The smallest cell can hold a layer that isn't stable. "], "members": [{"member": "Ag(100)", "note": "Its own record lists doubts.", "r²SCAN+rVV10": 1.22, "PBEsol": 1.27, "rev-vdW-DF2": 1.21, "RPBE": 1.22}, {"member": "Ag(110)", "note": "Its own record lists doubts.", "r²SCAN+rVV10": 1.23, "PBEsol": 1.22, "rev-vdW-DF2": 1.16, "RPBE": 1.19}, {"member": "Ag(111)", "note": "Its own record lists doubts.", "r²SCAN+rVV10": 1.16, "PBEsol": 1.17, "rev-vdW-DF2": 1.11, "RPBE": 1.12}, {"member": "Al(100)", "note": "Its own record lists doubts.", "r²SCAN+rVV10": -0.08, "PBEsol": -0.14, "rev-vdW-DF2": -0.16, "RPBE": -0.28}, {"member": "Al(110)", "note": "A stack of 1 under which the substrate had torn or sheared, by over 0.8 Å, was 0.48 eV lower in r²SCAN+rVV10, and was set aside. Its own record lists doubts.", "r²SCAN+rVV10": -0.38, "PBEsol": -0.48, "rev-vdW-DF2": -0.51, "RPBE": -0.58}, {"member": "Al(111)", "note": "Its own record lists doubts.", "r²SCAN+rVV10": 0.25, "PBEsol": 0.17, "rev-vdW-DF2": 0.12, "RPBE": 0.0}, {"member": "Au(100)", "note": "Its own record lists doubts.", "r²SCAN+rVV10": 0.94, "PBEsol": 1.01, "rev-vdW-DF2": 0.95, "RPBE": 0.95}, {"member": "Au(110)", "note": "A stack of 1 under which the substrate had torn or sheared, by over 0.8 Å, was 0.13 eV lower in r²SCAN+rVV10, and was set aside. Its own record lists doubts.", "r²SCAN+rVV10": 0.71, "PBEsol": 0.77, "rev-vdW-DF2": 0.72, "RPBE": 0.73}, {"member": "Au(111)", "note": "Its own record lists doubts.", "r²SCAN+rVV10": 1.01, "PBEsol": 1.09, "rev-vdW-DF2": 1.02, "RPBE": 1.0}, {"member": "Co(0001)", "note": "Its own record lists doubts.", "r²SCAN+rVV10": -0.14, "PBEsol": -0.12, "rev-vdW-DF2": -0.12, "RPBE": -0.11}, {"member": "Cu(100)", "note": "Its own record lists doubts.", "r²SCAN+rVV10": 0.4, "PBEsol": 0.44, "rev-vdW-DF2": 0.43, "RPBE": 0.42}, {"member": "Cu(110)", "note": "Its own record lists doubts.", "r²SCAN+rVV10": 0.54, "PBEsol": 0.5, "rev-vdW-DF2": 0.49, "RPBE": 0.48}, {"member": "Cu(111)", "note": "Its own record lists doubts.", "r²SCAN+rVV10": 0.29, "PBEsol": 0.26, "rev-vdW-DF2": 0.26, "RPBE": 0.26}, {"member": "Ir(100)", "note": "Its own record lists doubts.", "r²SCAN+rVV10": -0.31, "PBEsol": -0.33, "rev-vdW-DF2": -0.33, "RPBE": -0.33}, {"member": "Ir(110)", "note": "Its own record lists doubts.", "r²SCAN+rVV10": -0.47, "PBEsol": -0.41, "rev-vdW-DF2": -0.41, "RPBE": -0.39}, {"member": "Ir(111)", "note": "Its own record lists doubts.", "r²SCAN+rVV10": 0.04, "PBEsol": 0.07, "rev-vdW-DF2": 0.03, "RPBE": 0.01}, {"member": "Mo(100)", "note": "Its own record lists doubts.", "r²SCAN+rVV10": -0.32, "PBEsol": -0.41, "rev-vdW-DF2": -0.44, "RPBE": -0.44}, {"member": "Mo(110)", "note": "Its own record lists doubts.", "r²SCAN+rVV10": -0.14, "PBEsol": -0.24, "rev-vdW-DF2": -0.29, "RPBE": -0.31}, {"member": "Nb(110)", "note": "Its own record lists doubts.", "r²SCAN+rVV10": 0.02, "PBEsol": -0.08, "rev-vdW-DF2": -0.17, "RPBE": -0.23}, {"member": "Os(0001)", "note": "Its own record lists doubts.", "r²SCAN+rVV10": -0.08, "PBEsol": -0.14, "rev-vdW-DF2": -0.18, "RPBE": -0.19}, {"member": "Pd(100)", "note": "Its own record lists doubts.", "r²SCAN+rVV10": 0.32, "PBEsol": 0.38, "rev-vdW-DF2": 0.34, "RPBE": 0.35}, {"member": "Pd(110)", "note": "Its own record lists doubts.", "r²SCAN+rVV10": 0.0, "PBEsol": 0.23, "rev-vdW-DF2": 0.19, "RPBE": 0.2}, {"member": "Pd(111)", "note": "Its own record lists doubts.", "r²SCAN+rVV10": 0.41, "PBEsol": 0.49, "rev-vdW-DF2": 0.44, "RPBE": 0.44}, {"member": "Pt(100)", "note": "Its own record lists doubts.", "r²SCAN+rVV10": -0.02, "PBEsol": 0.08, "rev-vdW-DF2": 0.05, "RPBE": 0.04}, {"member": "Pt(110)", "note": "Its own record lists doubts.", "r²SCAN+rVV10": -0.41, "PBEsol": -0.13, "rev-vdW-DF2": -0.16, "RPBE": -0.16}, {"member": "Pt(111)", "note": "Its own record lists doubts.", "r²SCAN+rVV10": 0.24, "PBEsol": 0.37, "rev-vdW-DF2": 0.31, "RPBE": 0.28}, {"member": "Re(0001)", "note": "Its own record lists doubts.", "r²SCAN+rVV10": -0.06, "PBEsol": -0.13, "rev-vdW-DF2": -0.16, "RPBE": -0.18}, {"member": "Rh(100)", "note": "Its own record lists doubts.", "r²SCAN+rVV10": -0.01, "PBEsol": -0.03, "rev-vdW-DF2": -0.05, "RPBE": -0.03}, {"member": "Rh(110)", "note": "Its own record lists doubts.", "r²SCAN+rVV10": -0.12, "PBEsol": -0.08, "rev-vdW-DF2": -0.1, "RPBE": -0.08}, {"member": "Rh(111)", "note": "Its own record lists doubts.", "r²SCAN+rVV10": 0.11, "PBEsol": 0.15, "rev-vdW-DF2": 0.11, "RPBE": 0.11}, {"member": "Ru(0001)", "note": "Its own record lists doubts.", "r²SCAN+rVV10": 0.0, "PBEsol": -0.05, "rev-vdW-DF2": -0.09, "RPBE": -0.08}, {"member": "Ta(110)", "note": "Its own record lists doubts.", "r²SCAN+rVV10": -0.23, "PBEsol": -0.28, "rev-vdW-DF2": -0.35, "RPBE": -0.43}, {"member": "Ti(0001)", "note": "Its own record lists doubts.", "r²SCAN+rVV10": -0.13, "PBEsol": -0.31, "rev-vdW-DF2": -0.4, "RPBE": -0.41}, {"member": "TiN(111), with a full layer of O in the places of the next N", "note": "Its own record lists doubts.", "r²SCAN+rVV10": 1.69, "PBEsol": 2.02, "rev-vdW-DF2": 1.75, "RPBE": 1.65}, {"member": "V(100)", "note": "Its own record lists doubts.", "r²SCAN+rVV10": -0.36, "PBEsol": -0.47, "rev-vdW-DF2": -0.54, "RPBE": -0.53}, {"member": "V(110)", "note": "Its own record lists doubts.", "r²SCAN+rVV10": -0.38, "PBEsol": -0.43, "rev-vdW-DF2": -0.47, "RPBE": -0.5}, {"member": "W(100)", "note": "Its own record lists doubts.", "r²SCAN+rVV10": -0.77, "PBEsol": -0.81, "rev-vdW-DF2": -0.81, "RPBE": -0.85}, {"member": "W(110)", "note": "Its own record lists doubts.", "r²SCAN+rVV10": -0.32, "PBEsol": -0.4, "rev-vdW-DF2": -0.44, "RPBE": -0.47}, {"member": "Zn(0001)", "note": "Its own record lists doubts.", "r²SCAN+rVV10": 0.62, "PBEsol": 0.57, "rev-vdW-DF2": 0.56, "RPBE": 0.52}, {"member": "bare MgO(100)", "note": "Its own record lists doubts.", "r²SCAN+rVV10": 2.01, "PBEsol": 2.29, "rev-vdW-DF2": 2.09}, {"member": "bare TaC(100)", "note": "Its own record lists doubts.", "r²SCAN+rVV10": 0.85, "PBEsol": 0.7, "rev-vdW-DF2": 0.62, "RPBE": 0.62}, {"member": "bare TiC(100)", "note": "Its own record lists doubts.", "r²SCAN+rVV10": 0.98, "PBEsol": 0.81, "rev-vdW-DF2": 0.7, "RPBE": 0.69}, {"member": "bare TiN(100)", "note": "Its own record lists doubts.", "r²SCAN+rVV10": 1.17, "PBEsol": 1.17, "rev-vdW-DF2": 1.05, "RPBE": 1.07}, {"member": "bare TiN(111), ending in Ti", "note": "Its own record lists doubts.", "r²SCAN+rVV10": -0.07, "PBEsol": -0.12, "rev-vdW-DF2": -0.27, "RPBE": -0.33}, {"member": "bare WC(0001), ending in W", "note": "Its own record lists doubts.", "r²SCAN+rVV10": -0.15, "PBEsol": -0.26, "rev-vdW-DF2": -0.33, "RPBE": -0.33}, {"member": "bare cubic TaN(100)", "note": "Its own record lists doubts.", "r²SCAN+rVV10": 0.63, "PBEsol": 0.75, "rev-vdW-DF2": 0.61, "RPBE": 0.55}, {"member": "bare θ-TaN(0001), ending in Ta", "note": "Its own record lists doubts.", "r²SCAN+rVV10": -0.37, "PBEsol": -0.47, "rev-vdW-DF2": -0.54, "RPBE": -0.57}, {"member": "fcc Co(100)", "note": "Its own record lists doubts.", "r²SCAN+rVV10": 0.04, "PBEsol": -0.16, "rev-vdW-DF2": -0.15, "RPBE": -0.13}, {"member": "fcc Co(110)", "note": "Its own record lists doubts.", "r²SCAN+rVV10": -0.08, "PBEsol": -0.13, "rev-vdW-DF2": -0.13, "RPBE": -0.12}, {"member": "fcc Co(111)", "note": "Its own record lists doubts.", "r²SCAN+rVV10": -0.17, "PBEsol": -0.12, "rev-vdW-DF2": -0.12, "RPBE": -0.12}, {"member": "graphene", "note": "Its own record lists doubts.", "r²SCAN+rVV10": 1.38, "PBEsol": 1.5, "rev-vdW-DF2": 1.31}, {"member": "monolayer h-BN", "note": "Its own record lists doubts.", "r²SCAN+rVV10": 1.41, "PBEsol": 1.57, "rev-vdW-DF2": 1.38}], "agreement": {"margin": 0.04, "PBEsol against r²SCAN+rVV10": {"on_each_member's_sign": {"agree": 45, "disagree": 0, "too_close_to_tell": 7}, "on_each_pair's_order": {"agree": 1189, "disagree": 20, "too_close_to_tell": 117}, "mean_difference": 0.00423, "mean_absolute_difference_as_percent_of_the_mean_size": 18.5, "mean_absolute_difference_in_changes_between_members_as_percent_of_their_mean_size": 18.2}, "rev-vdW-DF2 against r²SCAN+rVV10": {"on_each_member's_sign": {"agree": 45, "disagree": 0, "too_close_to_tell": 7}, "on_each_pair's_order": {"agree": 1179, "disagree": 31, "too_close_to_tell": 116}, "mean_difference": -0.054, "mean_absolute_difference_as_percent_of_the_mean_size": 18.9, "mean_absolute_difference_in_changes_between_members_as_percent_of_their_mean_size": 17.0}, "RPBE against r²SCAN+rVV10": {"on_each_member's_sign": {"agree": 41, "disagree": 0, "too_close_to_tell": 8}, "on_each_pair's_order": {"agree": 1029, "disagree": 41, "too_close_to_tell": 106}, "mean_difference": -0.0731, "mean_absolute_difference_as_percent_of_the_mean_size": 25.9, "mean_absolute_difference_in_changes_between_members_as_percent_of_their_mean_size": 22.1}}}, {"quantity": "layer 2's energy per atom over the bulk metal, in eV", "methods_and_checks": ["Slab DFT in our DFT code, on pseudomorphic layers in the face's smallest cell, whose stacking r²SCAN+rVV10 chose and each method relaxed (VASP's values are single points). A negative first layer wets. This method missed our own mark against measurements. In r²SCAN+rVV10 the first layer's sign gave the observed growth in 29 of 35 pairs, and wrongly said 'wets' in 1 and 'does not wet' in 5, while guessing that metals alone are wetted gets 29. Most of the latter misses are cobalt's. Real growth needn't be in equilibrium, and no nitride or carbide was among those pairs. On twelve of their own faces, metals' layers, which should be zero, were within 0.04 eV of it (about 1% of their cohesive energies). The smallest cell can hold a layer that isn't stable. "], "members": [{"member": "Ag(100)", "note": "Its own record lists doubts.", "r²SCAN+rVV10": -0.01, "PBEsol": -0.09, "rev-vdW-DF2": -0.09, "RPBE": -0.11}, {"member": "Ag(110)", "note": "In r²SCAN+rVV10's stack of 2, the two layers differ in height by only 0.27 Å, and so are really one denser, buckled layer. The misfit strain of the open face doesn't describe it, and an energy that uses this stack includes that change of structure. Its own record lists doubts.", "r²SCAN+rVV10": 0.64, "PBEsol": 0.62, "rev-vdW-DF2": 0.58, "RPBE": 0.58}, {"member": "Ag(111)", "note": "Its own record lists doubts.", "r²SCAN+rVV10": 0.34, "PBEsol": 0.34, "rev-vdW-DF2": 0.31, "RPBE": 0.29}, {"member": "Al(100)", "note": "Its own record lists doubts.", "r²SCAN+rVV10": 0.44, "PBEsol": 0.44, "rev-vdW-DF2": 0.42, "RPBE": 0.38}, {"member": "Al(110)", "note": "A stack of 1 under which the substrate had torn or sheared, by over 0.8 Å, was 0.48 eV lower in r²SCAN+rVV10, and was set aside. Its own record lists doubts.", "r²SCAN+rVV10": 0.84, "PBEsol": 0.81, "rev-vdW-DF2": 0.75, "RPBE": 0.62}, {"member": "Al(111)", "note": "Its own record lists doubts.", "r²SCAN+rVV10": 0.46, "PBEsol": 0.61, "rev-vdW-DF2": 0.56, "RPBE": 0.48}, {"member": "Au(100)", "note": "Its own record lists doubts.", "r²SCAN+rVV10": 0.06, "PBEsol": 0.01, "rev-vdW-DF2": -0.01, "RPBE": -0.02}, {"member": "Au(110)", "note": "In r²SCAN+rVV10's stack of 2, the two layers differ in height by only 0.33 Å, and so are really one denser, buckled layer. The misfit strain of the open face doesn't describe it, and an energy that uses this stack includes that change of structure. A stack of 1 under which the substrate had torn or sheared, by over 0.8 Å, was 0.13 eV lower in r²SCAN+rVV10, and was set aside. Its own record lists doubts.", "r²SCAN+rVV10": 0.85, "PBEsol": 0.91, "rev-vdW-DF2": 0.85, "RPBE": 0.82}, {"member": "Au(111)", "note": "Its own record lists doubts.", "r²SCAN+rVV10": 0.32, "PBEsol": 0.32, "rev-vdW-DF2": 0.27, "RPBE": 0.24}, {"member": "Co(0001)", "note": "Its own record lists doubts.", "r²SCAN+rVV10": 0.07, "PBEsol": 0.02, "rev-vdW-DF2": 0.02, "RPBE": 0.02}, {"member": "Cu(100)", "note": "Its own record lists doubts.", "r²SCAN+rVV10": -0.02, "PBEsol": -0.08, "rev-vdW-DF2": -0.07, "RPBE": -0.08}, {"member": "Cu(110)", "note": "Its own record lists doubts.", "r²SCAN+rVV10": -0.12, "PBEsol": -0.02, "rev-vdW-DF2": -0.01, "RPBE": -0.03}, {"member": "Cu(111)", "note": "Its own record lists doubts.", "r²SCAN+rVV10": -0.01, "PBEsol": 0.05, "rev-vdW-DF2": 0.05, "RPBE": 0.03}, {"member": "Ir(100)", "note": "Its own record lists doubts.", "r²SCAN+rVV10": 0.19, "PBEsol": 0.24, "rev-vdW-DF2": 0.2, "RPBE": 0.18}, {"member": "Ir(110)", "note": "Its own record lists doubts.", "r²SCAN+rVV10": 0.25, "PBEsol": 0.22, "rev-vdW-DF2": 0.17, "RPBE": 0.14}, {"member": "Ir(111)", "note": "Its own record lists doubts.", "r²SCAN+rVV10": 0.11, "PBEsol": 0.17, "rev-vdW-DF2": 0.13, "RPBE": 0.09}, {"member": "Mo(100)", "note": "Its own record lists doubts.", "r²SCAN+rVV10": 0.05, "PBEsol": -0.04, "rev-vdW-DF2": -0.08, "RPBE": -0.09}, {"member": "Mo(110)", "note": "Its own record lists doubts.", "r²SCAN+rVV10": 0.42, "PBEsol": 0.49, "rev-vdW-DF2": 0.44, "RPBE": 0.4}, {"member": "Nb(110)", "note": "Its own record lists doubts.", "r²SCAN+rVV10": 0.6, "PBEsol": 0.7, "rev-vdW-DF2": 0.64, "RPBE": 0.61}, {"member": "Os(0001)", "note": "Its own record lists doubts.", "r²SCAN+rVV10": 0.22, "PBEsol": 0.27, "rev-vdW-DF2": 0.23, "RPBE": 0.18}, {"member": "Pd(100)", "note": "Its own record lists doubts.", "r²SCAN+rVV10": 0.1, "PBEsol": 0.06, "rev-vdW-DF2": 0.05, "RPBE": 0.05}, {"member": "Pd(110)", "note": "Its own record lists doubts.", "r²SCAN+rVV10": 0.68, "PBEsol": 0.56, "rev-vdW-DF2": 0.52, "RPBE": 0.52}, {"member": "Pd(111)", "note": "Its own record lists doubts.", "r²SCAN+rVV10": 0.15, "PBEsol": 0.18, "rev-vdW-DF2": 0.15, "RPBE": 0.13}, {"member": "Pt(100)", "note": "Its own record lists doubts.", "r²SCAN+rVV10": 0.16, "PBEsol": 0.16, "rev-vdW-DF2": 0.13, "RPBE": 0.13}, {"member": "Pt(110)", "note": "Its own record lists doubts.", "r²SCAN+rVV10": 0.71, "PBEsol": 0.66, "rev-vdW-DF2": 0.59, "RPBE": 0.54}, {"member": "Pt(111)", "note": "Its own record lists doubts.", "r²SCAN+rVV10": 0.15, "PBEsol": 0.2, "rev-vdW-DF2": 0.16, "RPBE": 0.13}, {"member": "Re(0001)", "note": "Its own record lists doubts.", "r²SCAN+rVV10": 0.28, "PBEsol": 0.34, "rev-vdW-DF2": 0.29, "RPBE": 0.23}, {"member": "Rh(100)", "note": "Its own record lists doubts.", "r²SCAN+rVV10": 0.12, "PBEsol": 0.14, "rev-vdW-DF2": 0.11, "RPBE": 0.1}, {"member": "Rh(110)", "note": "Its own record lists doubts.", "r²SCAN+rVV10": 0.26, "PBEsol": 0.25, "rev-vdW-DF2": 0.21, "RPBE": 0.19}, {"member": "Rh(111)", "note": "Its own record lists doubts.", "r²SCAN+rVV10": 0.11, "PBEsol": 0.14, "rev-vdW-DF2": 0.11, "RPBE": 0.09}, {"member": "Ru(0001)", "note": "Its own record lists doubts.", "r²SCAN+rVV10": 0.21, "PBEsol": 0.23, "rev-vdW-DF2": 0.2, "RPBE": 0.16}, {"member": "Ta(110)", "note": "Its own record lists doubts.", "r²SCAN+rVV10": 0.63, "PBEsol": 0.75, "rev-vdW-DF2": 0.68, "RPBE": 0.65}, {"member": "Ti(0001)", "note": "Its own record lists doubts.", "r²SCAN+rVV10": 0.76, "PBEsol": 0.87, "rev-vdW-DF2": 0.79, "RPBE": 0.75}, {"member": "TiN(111), with a full layer of O in the places of the next N", "note": "Its own record lists doubts.", "r²SCAN+rVV10": 0.44, "PBEsol": 0.29, "rev-vdW-DF2": 0.26, "RPBE": 0.22}, {"member": "V(100)", "note": "Its own record lists doubts.", "r²SCAN+rVV10": 0.12, "PBEsol": 0.05, "rev-vdW-DF2": 0.05, "RPBE": 0.04}, {"member": "V(110)", "note": "Its own record lists doubts.", "r²SCAN+rVV10": 0.33, "PBEsol": 0.35, "rev-vdW-DF2": 0.32, "RPBE": 0.31}, {"member": "W(100)", "note": "Its own record lists doubts.", "r²SCAN+rVV10": -0.09, "PBEsol": -0.14, "rev-vdW-DF2": -0.18, "RPBE": -0.2}, {"member": "W(110)", "note": "Its own record lists doubts.", "r²SCAN+rVV10": 0.42, "PBEsol": 0.51, "rev-vdW-DF2": 0.45, "RPBE": 0.41}, {"member": "Zn(0001)", "note": "Its own record lists doubts.", "r²SCAN+rVV10": 0.09, "PBEsol": 0.13, "rev-vdW-DF2": 0.13, "RPBE": 0.12}, {"member": "bare MgO(100)", "note": "Its own record lists doubts.", "r²SCAN+rVV10": -0.11, "PBEsol": -0.25, "rev-vdW-DF2": -0.21}, {"member": "bare TaC(100)", "note": "Its own record lists doubts.", "r²SCAN+rVV10": 0.02, "PBEsol": 0.12, "rev-vdW-DF2": 0.07, "RPBE": 0.07}, {"member": "bare TiC(100)", "note": "Its own record lists doubts.", "r²SCAN+rVV10": -0.12, "PBEsol": 0.07, "rev-vdW-DF2": 0.03, "RPBE": -0.01}, {"member": "bare TiN(100)", "note": "Its own record lists doubts.", "r²SCAN+rVV10": -0.01, "PBEsol": 0.01, "rev-vdW-DF2": -0.02, "RPBE": -0.04}, {"member": "bare TiN(111), ending in Ti", "note": "Its own record lists doubts.", "r²SCAN+rVV10": 0.75, "PBEsol": 0.91, "rev-vdW-DF2": 0.81, "RPBE": 0.71}, {"member": "bare WC(0001), ending in W", "note": "Its own record lists doubts.", "r²SCAN+rVV10": 0.41, "PBEsol": 0.59, "rev-vdW-DF2": 0.48, "RPBE": 0.36}, {"member": "bare cubic TaN(100)", "note": "Its own record lists doubts.", "r²SCAN+rVV10": -0.08, "PBEsol": -0.03, "rev-vdW-DF2": -0.05, "RPBE": -0.12}, {"member": "bare θ-TaN(0001), ending in Ta", "note": "Its own record lists doubts.", "r²SCAN+rVV10": 0.58, "PBEsol": 0.78, "rev-vdW-DF2": 0.67, "RPBE": 0.55}, {"member": "fcc Co(100)", "note": "Its own record lists doubts.", "r²SCAN+rVV10": 0.06, "PBEsol": 0.03, "rev-vdW-DF2": 0.03, "RPBE": 0.03}, {"member": "fcc Co(110)", "note": "Its own record lists doubts.", "r²SCAN+rVV10": 0.02, "PBEsol": 0.01, "rev-vdW-DF2": 0.01, "RPBE": 0.01}, {"member": "fcc Co(111)", "note": "Its own record lists doubts.", "r²SCAN+rVV10": 0.09, "PBEsol": 0.02, "rev-vdW-DF2": 0.02, "RPBE": 0.03}, {"member": "graphene", "note": "Its own record lists doubts.", "r²SCAN+rVV10": 0.05, "PBEsol": -0.03, "rev-vdW-DF2": 0.01}, {"member": "monolayer h-BN", "note": "Its own record lists doubts.", "r²SCAN+rVV10": -0.06, "PBEsol": -0.26, "rev-vdW-DF2": -0.09}], "agreement": {"margin": 0.04, "PBEsol against r²SCAN+rVV10": {"on_each_member's_sign": {"agree": 37, "disagree": 1, "too_close_to_tell": 14}, "on_each_pair's_order": {"agree": 1094, "disagree": 34, "too_close_to_tell": 198}, "mean_difference": 0.0146, "mean_absolute_difference_as_percent_of_the_mean_size": 25.5, "mean_absolute_difference_in_changes_between_members_as_percent_of_their_mean_size": 32.1}, "rev-vdW-DF2 against r²SCAN+rVV10": {"on_each_member's_sign": {"agree": 38, "disagree": 1, "too_close_to_tell": 13}, "on_each_pair's_order": {"agree": 1092, "disagree": 24, "too_close_to_tell": 210}, "mean_difference": -0.0152, "mean_absolute_difference_as_percent_of_the_mean_size": 19.5, "mean_absolute_difference_in_changes_between_members_as_percent_of_their_mean_size": 24.6}, "RPBE against r²SCAN+rVV10": {"on_each_member's_sign": {"agree": 35, "disagree": 1, "too_close_to_tell": 13}, "on_each_pair's_order": {"agree": 976, "disagree": 18, "too_close_to_tell": 182}, "mean_difference": -0.0441, "mean_absolute_difference_as_percent_of_the_mean_size": 20.8, "mean_absolute_difference_in_changes_between_members_as_percent_of_their_mean_size": 22.4}}}, {"quantity": "the first layer buried under the substrate's top one, over lying on it, in eV per atom", "methods_and_checks": ["Slab DFT in our DFT code, on pseudomorphic layers in the face's smallest cell, whose stacking r²SCAN+rVV10 chose and each method relaxed (VASP's values are single points). A negative first layer wets. This method missed our own mark against measurements. In r²SCAN+rVV10 the first layer's sign gave the observed growth in 29 of 35 pairs, and wrongly said 'wets' in 1 and 'does not wet' in 5, while guessing that metals alone are wetted gets 29. Most of the latter misses are cobalt's. Real growth needn't be in equilibrium, and no nitride or carbide was among those pairs. On twelve of their own faces, metals' layers, which should be zero, were within 0.04 eV of it (about 1% of their cohesive energies). The smallest cell can hold a layer that isn't stable. "], "members": [{"member": "Ag(100)", "note": "Its own record lists doubts.", "r²SCAN+rVV10": -0.52, "PBEsol": -0.71, "rev-vdW-DF2": -0.66, "RPBE": -0.65}, {"member": "Ag(110)", "note": "Its own record lists doubts.", "r²SCAN+rVV10": -0.14, "PBEsol": -0.22, "rev-vdW-DF2": -0.2, "RPBE": -0.2}, {"member": "Ag(111)", "note": "Its own record lists doubts.", "r²SCAN+rVV10": -0.36, "PBEsol": -0.48, "rev-vdW-DF2": -0.44, "RPBE": -0.43}, {"member": "Al(100)", "note": "Its own record lists doubts.", "r²SCAN+rVV10": -1.01, "PBEsol": -0.97, "rev-vdW-DF2": -0.91, "RPBE": -0.76}, {"member": "Al(110)", "note": "A stack of 1 under which the substrate had torn or sheared, by over 0.8 Å, was 0.48 eV lower in r²SCAN+rVV10, and was set aside. Its own record lists doubts.", "r²SCAN+rVV10": -0.15, "PBEsol": -0.11, "rev-vdW-DF2": -0.13, "RPBE": -0.05}, {"member": "Al(111)", "note": "Its own record lists doubts.", "r²SCAN+rVV10": -0.94, "PBEsol": -0.9, "rev-vdW-DF2": -0.85, "RPBE": -0.72}, {"member": "Au(100)", "note": "Its own record lists doubts.", "r²SCAN+rVV10": -0.74, "PBEsol": -0.86, "rev-vdW-DF2": -0.81, "RPBE": -0.8}, {"member": "Au(110)", "note": "A stack of 1 under which the substrate had torn or sheared, by over 0.8 Å, was 0.13 eV lower in r²SCAN+rVV10, and was set aside. Its own record lists doubts.", "r²SCAN+rVV10": -0.13, "PBEsol": -0.15, "rev-vdW-DF2": -0.14, "RPBE": -0.15}, {"member": "Au(111)", "note": "Its own record lists doubts.", "r²SCAN+rVV10": -0.64, "PBEsol": -0.69, "rev-vdW-DF2": -0.64, "RPBE": -0.64}, {"member": "Co(0001)", "note": "Its own record lists doubts.", "r²SCAN+rVV10": 0.21, "PBEsol": 0.16, "rev-vdW-DF2": 0.16, "RPBE": 0.16}, {"member": "Cu(100)", "note": "Its own record lists doubts.", "r²SCAN+rVV10": -0.27, "PBEsol": -0.38, "rev-vdW-DF2": -0.37, "RPBE": -0.34}, {"member": "Cu(110)", "note": "Its own record lists doubts.", "r²SCAN+rVV10": -0.32, "PBEsol": -0.36, "rev-vdW-DF2": -0.35, "RPBE": -0.32}, {"member": "Cu(111)", "note": "Its own record lists doubts.", "r²SCAN+rVV10": -0.18, "PBEsol": -0.21, "rev-vdW-DF2": -0.21, "RPBE": -0.19}, {"member": "Ir(100)", "note": "Its own record lists doubts.", "r²SCAN+rVV10": 0.5, "PBEsol": 0.53, "rev-vdW-DF2": 0.5, "RPBE": 0.5}, {"member": "Ir(110)", "note": "Its own record lists doubts.", "r²SCAN+rVV10": 0.64, "PBEsol": 0.69, "rev-vdW-DF2": 0.64, "RPBE": 0.59}, {"member": "Ir(111)", "note": "Its own record lists doubts.", "r²SCAN+rVV10": -0.1, "PBEsol": -0.02, "rev-vdW-DF2": 0.0, "RPBE": -0.02}, {"member": "Mo(100)", "note": "Its own record lists doubts.", "r²SCAN+rVV10": 0.69, "PBEsol": 0.73, "rev-vdW-DF2": 0.74, "RPBE": 0.77}, {"member": "Mo(110)", "note": "Its own record lists doubts.", "r²SCAN+rVV10": 0.68, "PBEsol": 0.65, "rev-vdW-DF2": 0.68, "RPBE": 0.72}, {"member": "Nb(110)", "note": "Its own record lists doubts.", "r²SCAN+rVV10": 0.27, "PBEsol": 0.29, "rev-vdW-DF2": 0.34, "RPBE": 0.42}, {"member": "Os(0001)", "note": "Its own record lists doubts.", "r²SCAN+rVV10": 0.67, "PBEsol": 0.68, "rev-vdW-DF2": 0.68, "RPBE": 0.67}, {"member": "Pd(100)", "note": "Its own record lists doubts.", "r²SCAN+rVV10": -0.47, "PBEsol": -0.41, "rev-vdW-DF2": -0.39, "RPBE": -0.43}, {"member": "Pd(110)", "note": "Its own record lists doubts.", "r²SCAN+rVV10": 0.06, "PBEsol": 0.03, "rev-vdW-DF2": 0.04, "RPBE": -0.01}, {"member": "Pd(111)", "note": "Its own record lists doubts.", "r²SCAN+rVV10": -0.57, "PBEsol": -0.42, "rev-vdW-DF2": -0.39, "RPBE": -0.44}, {"member": "Pt(100)", "note": "Its own record lists doubts.", "r²SCAN+rVV10": -0.44, "PBEsol": -0.33, "rev-vdW-DF2": -0.32, "RPBE": -0.36}, {"member": "Pt(110)", "note": "Its own record lists doubts.", "r²SCAN+rVV10": 0.23, "PBEsol": 0.25, "rev-vdW-DF2": 0.22, "RPBE": 0.15}, {"member": "Pt(111)", "note": "Its own record lists doubts.", "r²SCAN+rVV10": -0.82, "PBEsol": -0.59, "rev-vdW-DF2": -0.56, "RPBE": -0.61}, {"member": "Re(0001)", "note": "Its own record lists doubts.", "r²SCAN+rVV10": 0.67, "PBEsol": 0.64, "rev-vdW-DF2": 0.66, "RPBE": 0.67}, {"member": "Rh(100)", "note": "Its own record lists doubts.", "r²SCAN+rVV10": 0.08, "PBEsol": 0.18, "rev-vdW-DF2": 0.18, "RPBE": 0.15}, {"member": "Rh(110)", "note": "Its own record lists doubts.", "r²SCAN+rVV10": 0.21, "PBEsol": 0.33, "rev-vdW-DF2": 0.31, "RPBE": 0.22}, {"member": "Rh(111)", "note": "Its own record lists doubts.", "r²SCAN+rVV10": -0.13, "PBEsol": -0.02, "rev-vdW-DF2": -0.01, "RPBE": -0.05}, {"member": "Ru(0001)", "note": "Its own record lists doubts.", "r²SCAN+rVV10": 0.52, "PBEsol": 0.55, "rev-vdW-DF2": 0.56, "RPBE": 0.52}, {"member": "Ta(110)", "note": "Its own record lists doubts.", "r²SCAN+rVV10": 0.48, "PBEsol": 0.46, "rev-vdW-DF2": 0.5, "RPBE": 0.59}, {"member": "Ti(0001)", "note": "Its own record lists doubts.", "r²SCAN+rVV10": 0.14, "PBEsol": 0.21, "rev-vdW-DF2": 0.25, "RPBE": 0.29}, {"member": "V(100)", "note": "Its own record lists doubts.", "r²SCAN+rVV10": 0.13, "PBEsol": 0.58, "rev-vdW-DF2": 0.6, "RPBE": 0.5, "r²SCAN+rVV10 in VASP": 0.12}, {"member": "V(110)", "note": "Its own record lists doubts.", "r²SCAN+rVV10": 0.43, "PBEsol": 0.43, "rev-vdW-DF2": 0.45, "RPBE": 0.51}, {"member": "W(100)", "note": "Its own record lists doubts.", "r²SCAN+rVV10": 1.17, "PBEsol": 1.15, "rev-vdW-DF2": 1.13, "RPBE": 1.2}, {"member": "W(110)", "note": "Its own record lists doubts.", "r²SCAN+rVV10": 0.97, "PBEsol": 0.9, "rev-vdW-DF2": 0.91, "RPBE": 0.98}, {"member": "Zn(0001)", "note": "Its own record lists doubts.", "r²SCAN+rVV10": -0.76, "PBEsol": -0.77, "rev-vdW-DF2": -0.73, "RPBE": -0.66}, {"member": "fcc Co(100)", "note": "Its own record lists doubts.", "r²SCAN+rVV10": 0.04, "PBEsol": 0.18, "rev-vdW-DF2": 0.17, "RPBE": 0.17}, {"member": "fcc Co(110)", "note": "Its own record lists doubts.", "r²SCAN+rVV10": 0.05, "PBEsol": 0.12, "rev-vdW-DF2": 0.12, "RPBE": 0.1}, {"member": "fcc Co(111)", "note": "Its own record lists doubts.", "r²SCAN+rVV10": 0.24, "PBEsol": 0.16, "rev-vdW-DF2": 0.16, "RPBE": 0.17}], "agreement": {"margin": 0.04, "PBEsol against r²SCAN+rVV10": {"on_each_member's_sign": {"agree": 37, "disagree": 0, "too_close_to_tell": 4}, "on_each_pair's_order": {"agree": 740, "disagree": 19, "too_close_to_tell": 61}, "mean_difference": 0.0222, "mean_absolute_difference_as_percent_of_the_mean_size": 17.5, "mean_absolute_difference_in_changes_between_members_as_percent_of_their_mean_size": 18.2}, "rev-vdW-DF2 against r²SCAN+rVV10": {"on_each_member's_sign": {"agree": 37, "disagree": 0, "too_close_to_tell": 4}, "on_each_pair's_order": {"agree": 739, "disagree": 19, "too_close_to_tell": 62}, "mean_difference": 0.0366, "mean_absolute_difference_as_percent_of_the_mean_size": 17.3, "mean_absolute_difference_in_changes_between_members_as_percent_of_their_mean_size": 17.9}, "RPBE against r²SCAN+rVV10": {"on_each_member's_sign": {"agree": 38, "disagree": 0, "too_close_to_tell": 3}, "on_each_pair's_order": {"agree": 735, "disagree": 14, "too_close_to_tell": 71}, "mean_difference": 0.0446, "mean_absolute_difference_as_percent_of_the_mean_size": 18.6, "mean_absolute_difference_in_changes_between_members_as_percent_of_their_mean_size": 18.4}}}]}